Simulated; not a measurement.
{"series": "Adsorption of the hydrides of C, N, O and F on hydroxylated wurtzite ZnO(10-10), with 3.0 terminal OH, 3.0 bridging OH and 3.0 H₂O per nm²", "what_changes": "the element", "about": "These values are gathered from the members' own records, and the series may have further members that aren't given here. A pair of members is compared in the methods that have both. The methods disagree on it if two put it in opposite orders, each by more than any stated margin, and it's otherwise too close to tell if one is within that margin. Signs are counted likewise. A percentage is null where the mean size is within the margin. Agreement between methods doesn't show that they're right.", "quantities": [{"quantity": "adsorption energy, in eV", "methods_and_checks": ["Plane-wave PAW DFT, with one adsorbate in a periodic slab's cell. A learned potential proposed the poses, r²SCAN+rVV10 relaxed the best, and the other functionals took its lowest structure, which they relaxed again on metals and left as it was elsewhere, so another form may be lower in them. Each value is for the lowest structure found in which the adsorbate stays whole, counted from the clean slab and the free adsorbate, and is negative for binding. A member that reacted in every start, or in effect in its lowest structure, is missing. Reactions weren't searched for and no barrier was calculated, so a member with no remark on a lower product may be only metastable too. Members can also differ in their cell, as each one's coverage shows, and unlike surfaces in their slab's thickness and in how fully they're ended."], "members": [{"member": "CH4", "note": "0.7 per nm²; no bond to the surface; its class is unchecked against measurements", "r²SCAN+rVV10": -0.22, "rev-vdW-DF2": -0.16, "RPBE-D3": -0.23, "HSE06-D3": -0.2, "ωB97M-V": -0.21}, {"member": "NH3", "note": "0.7 per nm²; hydrogen-bonded; its class is unchecked against measurements", "r²SCAN+rVV10": -0.57, "rev-vdW-DF2": -0.52, "RPBE-D3": -0.48, "HSE06-D3": -0.56, "ωB97M-V": -0.46}, {"member": "H2O", "note": "0.7 per nm²; hydrogen-bonded; its class is unchecked against measurements", "r²SCAN+rVV10": -0.66, "rev-vdW-DF2": -0.58, "RPBE-D3": -0.52, "HSE06-D3": -0.62, "ωB97M-V": -0.54}, {"member": "HF", "note": "0.7 per nm²; hydrogen-bonded; the search also met a lower product of a reaction, at -0.97 eV in r²SCAN+rVV10; its class is unchecked against measurements", "r²SCAN+rVV10": -0.84, "rev-vdW-DF2": -0.79, "RPBE-D3": -0.73, "HSE06-D3": -0.8, "ωB97M-V": -0.73}], "agreement": {"margin": 0.05, "all methods": {"on_each_member's_sign": {"agree": 4, "disagree": 0}, "on_each_pair's_order": {"agree": 5, "disagree": 0, "too_close_to_tell": 1}}, "rev-vdW-DF2 against r²SCAN+rVV10": {"on_each_member's_sign": {"agree": 4, "disagree": 0}, "on_each_pair's_order": {"agree": 6, "disagree": 0}, "mean_difference": 0.06, "mean_absolute_difference_as_percent_of_the_mean_size": 10.5, "mean_absolute_difference_in_changes_between_members_as_percent_of_their_mean_size": 5.1}, "RPBE-D3 against r²SCAN+rVV10": {"on_each_member's_sign": {"agree": 4, "disagree": 0}, "on_each_pair's_order": {"agree": 5, "disagree": 0, "too_close_to_tell": 1}, "mean_difference": 0.0825, "mean_absolute_difference_as_percent_of_the_mean_size": 15.3, "mean_absolute_difference_in_changes_between_members_as_percent_of_their_mean_size": 24.1}, "HSE06-D3 against r²SCAN+rVV10": {"on_each_member's_sign": {"agree": 4, "disagree": 0}, "on_each_pair's_order": {"agree": 6, "disagree": 0}, "mean_difference": 0.0275, "mean_absolute_difference_as_percent_of_the_mean_size": 4.8, "mean_absolute_difference_in_changes_between_members_as_percent_of_their_mean_size": 5.6}, "ωB97M-V against r²SCAN+rVV10": {"on_each_member's_sign": {"agree": 4, "disagree": 0}, "on_each_pair's_order": {"agree": 6, "disagree": 0}, "mean_difference": 0.0875, "mean_absolute_difference_as_percent_of_the_mean_size": 15.3, "mean_absolute_difference_in_changes_between_members_as_percent_of_their_mean_size": 16.9}}}]}